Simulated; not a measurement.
{"material": "Pnma BaCO₃(100) on F-43m InSb(111)A", "family": "junctions of semiconductors and insulators", "design": {"substrate": "InSb", "film": "BaCO3", "fit": 1}, "method": "One abrupt interface between two stoichiometric slabs in vacuum, at 0 K, with the film strained to the substrate. Indices are on the axes of each space group's standard setting. Each crystal was relaxed beforehand in r²SCAN+rVV10 in VASP. The learned potential PET-MAD ranked its faces and endings, and with D3 chose the arrangement, and but for magnetic metals and some other magnets set the film's thinning and inner displacements and each slab's far face, which DFT holds as they are. r²SCAN+rVV10 in our DFT code (PAW, 480 eV, dipole correction) relaxed up to 6 Å on each side of the interface, and the same atoms of each slab alone, for up to three pairs of endings. The values are those of the pair with the highest work of separation less the cost of its two cuts, which is the potential's less what the bare slabs gain in DFT. Band edges are those of the unstrained bulk crystals in HSE06, plus any spin–orbit shift, lined up by the atoms' potentials in each slab's middle, and followed to the interface along any field there. The spin–orbit shifts of InSb are HSE06's own, on that build. They're how far the whole zone's edges move, against the mean potential, when the coupling is turned on. The spin–orbit shifts of BaCO₃ are from r²SCAN in VASP. A bare slab's levels follow its field only until a band edge reaches the Fermi level, but the dipole follows it all the way, as the joined cell's levels do.", "check_against_measurements": {"summary": "The valence offsets were compared with published measurements on 103 pairs, whatever face was measured, and the conduction offsets on 40, many of them derived from measured gaps. They were 0.91 and 0.93 eV off (root mean square). Half of the valence offsets were within 0.38 eV, but 19 missed by over 1 eV, and the worst by 3.9 eV. Sorted afterwards, those with a face that is said to be made neutral by a partly filled plane, or with a warning of a field, did no better than predicting no change, and those with a gap of over 6 eV were about 1.2 eV off. The work and the dipole are unchecked. About a fifth of the library was added after this comparison: most of its magnets, ordered alloys and semimetals, every crystal of over 24 atoms, and those with Pr, Nd or a noble gas.", "properties": {"valence offset": {"bar": "missed, with a mean error in a change of 0.92 eV, against a bar of 0.35 and 1.76 for predicting no change", "least_change_taken_as_resolved": "0.95 eV"}, "conduction offset": {"bar": "missed, with a mean error in a change of 0.70 eV, against a bar of 0.35 and 1.42 for predicting no change", "least_change_taken_as_resolved": "0.95 eV"}}}, "known_limit": "Our DFT code often warns that a k-mesh, which is shifted off Γ, lacks the crystal's symmetry. For 107 bulk crystals with that warning, the HSE06 gaps were within 0.1 eV of VASP's. Its effect on the slabs is untested.", "warnings": ["Nothing tests how far the two crystals would react in time, or whether this interface could be grown. Other faces, endings or oxygen contents can give very different values."], "caution": "Some of these results are doubtful; see the notes after them.", "substrate": {"formula": "InSb", "space_group": "F-43m", "lattice_lengths_A": [6.528, 6.528, 6.528], "face": "(111)A", "cells_in_the_ending": 4, "outer_planes_before_relaxing": "In₃, Sb₄ at 0.9 Å", "on_the_relaxed_bare_face": "each element's outermost atom lies at a depth of 0.0 Å for In and 0.0 Å for Sb", "hse06_gap_eV": 0.06, "r2scan_rvv10_gap_without_spin_orbit_coupling_eV": 0.09, "spin_orbit_coupling_included": true, "bare_ionisation_energy_eV": null, "bare_electron_affinity_eV": null}, "film": {"formula": "BaCO3", "space_group": "Pnma", "lattice_lengths_A": [6.271, 5.323, 8.919], "face": "(100)", "cells_in_the_ending": 1, "outer_planes_before_relaxing": "CO₃, Ba₂ at 1.0 Å, CO₃ at 2.1 Å", "on_the_relaxed_bare_face": "each element's outermost atom lies at a depth of 0.0 Å for O, 0.0 Å for C and 0.8 Å for Ba", "note": "The lattice lengths are the unstrained crystal's, and the bare levels the strained film's.", "hse06_gap_eV": 6.26, "r2scan_rvv10_gap_without_spin_orbit_coupling_eV": 4.91, "spin_orbit_coupling_included": true, "bare_ionisation_energy_eV": 6.77, "bare_electron_affinity_eV": 0.5}, "fit": "3 cells of BaCO₃(100) on 8 of InSb(111)A, with [001] along [10-1], in 147.6 Å² and 276 atoms; the film is strained by +3.5% and +0.1% in the plane and −2.6% along its normal", "values": {"valence_offset_eV": -3.12, "conduction_offset_eV": 3.08, "work_of_separation_J_per_m2": 0.46, "shortest_distance_across_A": 2.29, "interface_dipole_eV": -0.63, "alignment": "straddling (type I), with the lower conduction edge in InSb and the higher valence edge in InSb"}, "standard_errors": {}, "definitions": {"valence_offset_eV": "The film's valence edge less the substrate's.", "conduction_offset_eV": "The film's conduction edge less the substrate's.", "work_of_separation_J_per_m2": "The energy to part the interface into two relaxed slabs, with the film still strained.", "shortest_distance_across_A": "The shortest distance between an atom of the substrate and one of the film.", "interface_dipole_eV": "How far joining raises the film's levels against the substrate's, from where a common vacuum level puts them."}, "search": ["the learned potential PET-MAD, with D3's dispersion, relaxed 32 placings of 2 pairs of endings, and has a work of separation of 0.46 J/m² for this one", "InSb(111)A is made neutral by a partly filled outer plane, and ends, before relaxing and in 4 cells of its face, in In₃, Sb₄ at 0.9 Å", "BaCO₃ ends, before relaxing and in one cell of its face, in CO₃, Ba₂ at 1.0 Å, CO₃ at 2.1 Å"], "other_endings": ["in the same DFT with InSb ending in Sb, In₄ at 2.8 Å, which ranks 0.19 J/m² behind: valence offset −3.34 eV, conduction offset +2.86 eV, dipole −1.27 eV and work of separation 0.38 J/m², with a bare ionisation energy of 4.61 eV for InSb and O–In nearest across (its joined cell's furthest atom, of Sb, moved 3.00 Å; less sure, for a rearranged joined cell and a rearranged bare slab)"], "bonding": "shortest distance across 2.29 Å (O–In, the film's atom first); contacts within 1.17 times their covalent radii and 0.7 Å of both atoms' shortest: O–In 2.0 per nm² at 2.29–2.31 Å, Ba–Sb 2.7 per nm² at 3.72–4.11 Å", "structure": {"cell_A": [[9.231, 0.0, 0.0], [0.0, 15.989, 0.0], [0.0, 0.0, 56.0]], "symbols": "In Sb Sb Sb Sb In In In In Sb Sb Sb Sb In In In In Sb Sb Sb Sb In In In In Sb Sb Sb Sb In In In In Sb Sb Sb Sb In In In In Sb Sb Sb Sb In In In In Sb Sb Sb Sb In In In In Sb Sb Sb Sb In In In In Sb Sb Sb Sb In In In In Sb Sb Sb Sb In In In In Sb Sb Sb Sb In In In In Sb Sb Sb Sb In In In O O C O Ba Ba O C O O O O C O Ba Ba O C O O C O O O Ba Ba O C O O O O C O Ba Ba O C O O O O C O Ba Ba O C O O C O O O Ba Ba O C O O O O C O Ba Ba O C O O O O C O Ba Ba O C O O C O O O Ba Ba O C O O O O C O Ba Ba O C O O O O C O Ba Ba O C O O C O O O Ba Ba O C O O O O C O Ba Ba O C O O O O C O Ba Ba O C O O C O O O Ba Ba O C O O O O C O Ba Ba O C O O O O C O Ba Ba O C O O C O O O Ba Ba O C O O", "substrate_atoms": 96, "positions_from_the_learned_potential_A": [[4.57, 8.01, 7.33], [4.62, 7.98, 10.27], [6.94, 3.99, 9.87], [0.0, 7.96, 9.87], [2.29, 4.0, 9.87], [2.42, 1.38, 10.93], [9.23, 5.32, 10.92], [6.81, 1.38, 10.93], [4.62, 5.19, 10.93], [2.31, 1.33, 13.78], [0.0, 5.33, 13.78], [6.92, 1.33, 13.78], [4.62, 5.33, 13.78], [4.62, 2.66, 14.72], [2.31, 6.66, 14.72], [0.0, 2.66, 14.72], [6.92, 6.66, 14.72], [4.62, 2.66, 17.55], [2.31, 6.66, 17.55], [0.0, 2.66, 17.55], [6.92, 6.66, 17.55], [6.92, 4.0, 18.49], [4.62, 7.99, 18.49], [2.31, 4.0, 18.49], [0.0, 7.99, 18.49], [6.92, 4.0, 21.32], [4.62, 7.99, 21.32], [2.31, 4.0, 21.32], [0.0, 7.99, 21.32], [0.0, 5.33, 22.26], [2.31, 1.33, 22.26], [4.62, 5.33, 22.26], [6.92, 1.33, 22.26], [9.19, 5.36, 25.09], [2.31, 1.33, 25.03], [4.6, 5.37, 25.06], [6.93, 1.34, 25.06], [2.28, 6.67, 26.05], [4.61, 2.7, 25.95], [6.87, 6.69, 26.14], [0.02, 2.67, 25.98], [2.63, 6.86, 28.82], [4.6, 2.71, 28.8], [6.61, 6.78, 29.01], [0.04, 2.21, 28.75], [7.15, 4.02, 28.86], [9.23, 7.81, 29.24], [2.08, 4.15, 29.21], [9.19, 0.01, 7.33], [0.0, 15.98, 10.27], [2.33, 11.99, 9.87], [4.62, 15.96, 9.87], [6.9, 11.99, 9.87], [7.04, 9.38, 10.93], [4.61, 13.31, 10.92], [2.2, 9.38, 10.93], [0.0, 13.18, 10.93], [6.92, 9.33, 13.78], [4.62, 13.32, 13.78], [2.31, 9.33, 13.78], [0.0, 13.32, 13.78], [0.0, 10.66, 14.72], [6.92, 14.66, 14.72], [4.62, 10.66, 14.72], [2.31, 14.66, 14.72], [0.0, 10.66, 17.55], [6.92, 14.66, 17.55], [4.62, 10.66, 17.55], [2.31, 14.66, 17.55], [2.31, 11.99, 18.49], [0.0, 15.99, 18.49], [6.92, 11.99, 18.49], [4.62, 15.99, 18.49], [2.31, 11.99, 21.32], [0.0, 15.99, 21.32], [6.92, 11.99, 21.32], [4.62, 15.99, 21.32], [4.62, 13.32, 22.26], [6.92, 9.33, 22.26], [0.0, 13.32, 22.26], [2.31, 9.33, 22.26], [4.62, 13.31, 25.11], [6.88, 9.33, 25.09], [9.21, 13.34, 25.06], [2.31, 9.33, 25.07], [6.93, 14.69, 26.1], [9.22, 10.66, 25.95], [2.29, 14.66, 26.01], [4.59, 10.64, 26.14], [7.18, 14.88, 29.0], [9.19, 10.67, 28.76], [1.91, 14.92, 28.78], [4.55, 10.36, 29.02], [2.39, 12.16, 29.25], [4.53, 15.85, 28.87], [6.74, 12.11, 28.95], [5.37, 6.53, 48.6], [5.37, 4.3, 48.59], [6.03, 5.42, 48.64], [7.31, 5.42, 48.67], [3.14, 5.42, 47.66], [7.45, 2.75, 47.85], [2.78, 2.76, 46.84], [1.48, 2.76, 46.88], [0.85, 1.64, 46.93], [0.85, 3.87, 46.93], [6.71, 6.54, 45.66], [6.71, 4.3, 45.66], [6.08, 5.42, 45.66], [4.78, 5.42, 45.62], [9.16, 5.42, 44.8], [4.56, 2.76, 44.69], [0.16, 2.76, 43.77], [1.45, 2.74, 43.73], [2.11, 1.63, 43.74], [2.08, 3.86, 43.72], [6.14, 5.42, 42.68], [5.48, 6.53, 42.67], [5.5, 4.3, 42.68], [7.43, 5.4, 42.65], [3.03, 5.41, 41.69], [7.65, 2.75, 41.66], [2.81, 2.73, 40.7], [1.52, 2.76, 40.67], [0.89, 1.64, 40.69], [0.86, 3.87, 40.68], [6.7, 6.53, 39.63], [6.72, 4.29, 39.62], [6.06, 5.41, 39.63], [4.77, 5.43, 39.6], [9.17, 5.42, 38.64], [4.56, 2.75, 38.61], [0.16, 2.76, 37.66], [1.45, 2.74, 37.62], [2.11, 1.63, 37.63], [2.08, 3.86, 37.62], [5.48, 6.53, 36.57], [5.5, 4.3, 36.57], [6.14, 5.42, 36.57], [7.43, 5.43, 36.52], [3.04, 5.44, 35.62], [7.65, 2.74, 35.57], [2.81, 2.77, 34.62], [1.51, 2.76, 34.64], [0.87, 1.64, 34.69], [0.88, 3.88, 34.66], [6.05, 5.42, 33.4], [6.7, 6.54, 33.4], [6.69, 4.3, 33.4], [4.76, 5.43, 33.36], [9.2, 5.42, 32.65], [4.49, 2.74, 32.59], [0.19, 2.79, 31.94], [1.45, 2.74, 31.73], [2.12, 1.67, 31.82], [2.08, 3.88, 31.44], [5.37, 1.2, 48.6], [5.37, 14.96, 48.59], [6.03, 0.09, 48.64], [7.31, 0.09, 48.67], [3.14, 0.09, 47.66], [7.45, 13.41, 47.85], [2.78, 13.42, 46.84], [1.48, 13.41, 46.88], [0.85, 12.3, 46.93], [0.85, 14.53, 46.93], [6.71, 1.21, 45.66], [6.71, 14.96, 45.66], [6.08, 0.09, 45.66], [4.78, 0.09, 45.62], [9.16, 0.09, 44.8], [4.56, 13.42, 44.69], [0.16, 13.42, 43.77], [1.45, 13.4, 43.73], [2.11, 12.29, 43.74], [2.08, 14.52, 43.72], [6.14, 0.09, 42.68], [5.48, 1.2, 42.67], [5.5, 14.96, 42.68], [7.43, 0.07, 42.65], [3.03, 0.08, 41.69], [7.65, 13.41, 41.66], [2.81, 13.39, 40.7], [1.52, 13.42, 40.67], [0.89, 12.3, 40.69], [0.86, 14.53, 40.68], [6.7, 1.2, 39.63], [6.72, 14.95, 39.62], [6.06, 0.08, 39.63], [4.77, 0.1, 39.6], [9.17, 0.09, 38.64], [4.56, 13.41, 38.61], [0.16, 13.42, 37.66], [1.45, 13.4, 37.62], [2.11, 12.29, 37.63], [2.08, 14.52, 37.62], [5.48, 1.2, 36.57], [5.5, 14.96, 36.57], [6.14, 0.09, 36.57], [7.43, 0.1, 36.52], [3.02, 0.08, 35.62], [7.65, 13.42, 35.56], [2.82, 13.39, 34.65], [1.52, 13.4, 34.64], [0.89, 12.28, 34.61], [0.88, 14.51, 34.69], [6.07, 0.09, 33.41], [6.7, 1.21, 33.38], [6.71, 14.96, 33.41], [4.77, 0.08, 33.39], [0.0, 0.08, 32.51], [4.53, 13.41, 32.6], [0.22, 13.39, 31.8], [1.49, 13.44, 31.75], [2.16, 12.33, 31.47], [2.15, 14.5, 31.97], [5.37, 11.86, 48.6], [5.37, 9.63, 48.59], [6.03, 10.75, 48.64], [7.31, 10.75, 48.67], [3.14, 10.75, 47.66], [7.45, 8.08, 47.85], [2.78, 8.09, 46.84], [1.48, 8.08, 46.88], [0.85, 6.97, 46.93], [0.85, 9.2, 46.93], [6.71, 11.87, 45.66], [6.71, 9.63, 45.66], [6.08, 10.75, 45.66], [4.78, 10.75, 45.62], [9.16, 10.75, 44.8], [4.56, 8.09, 44.69], [0.16, 8.09, 43.77], [1.45, 8.07, 43.73], [2.11, 6.96, 43.74], [2.08, 9.19, 43.72], [6.14, 10.75, 42.68], [5.48, 11.86, 42.67], [5.5, 9.63, 42.68], [7.43, 10.73, 42.65], [3.03, 10.74, 41.69], [7.65, 8.08, 41.66], [2.81, 8.06, 40.7], [1.52, 8.09, 40.67], [0.89, 6.97, 40.69], [0.86, 9.2, 40.68], [6.7, 11.86, 39.63], [6.72, 9.62, 39.62], [6.06, 10.74, 39.63], [4.77, 10.76, 39.6], [9.17, 10.75, 38.64], [4.56, 8.08, 38.61], [0.16, 8.09, 37.66], [1.45, 8.07, 37.62], [2.11, 6.96, 37.63], [2.08, 9.19, 37.62], [5.48, 11.86, 36.57], [5.5, 9.63, 36.57], [6.14, 10.75, 36.57], [7.43, 10.76, 36.52], [3.04, 10.73, 35.62], [7.63, 8.09, 35.57], [2.8, 8.09, 34.66], [1.51, 8.09, 34.64], [0.86, 6.97, 34.69], [0.86, 9.2, 34.61], [6.08, 10.73, 33.39], [6.72, 11.86, 33.37], [6.73, 9.62, 33.37], [4.79, 10.74, 33.39], [0.0, 10.75, 32.56], [4.5, 8.08, 32.45], [0.2, 8.03, 31.48], [1.5, 8.06, 31.75], [2.1, 6.96, 31.98], [2.09, 9.18, 31.79]], "relaxed_positions_A": [[4.57, 8.01, 7.33], [4.62, 7.98, 10.27], [6.94, 3.99, 9.87], [0.0, 7.96, 9.87], [2.29, 4.0, 9.87], [2.42, 1.38, 10.93], [9.23, 5.32, 10.92], [6.81, 1.38, 10.93], [4.62, 5.19, 10.93], [2.31, 1.33, 13.78], [0.0, 5.33, 13.78], [6.92, 1.33, 13.78], [4.62, 5.33, 13.78], [4.62, 2.66, 14.72], [2.31, 6.66, 14.72], [0.0, 2.66, 14.72], [6.92, 6.66, 14.72], [4.62, 2.66, 17.55], [2.31, 6.66, 17.55], [0.0, 2.66, 17.55], [6.92, 6.66, 17.55], [6.92, 4.0, 18.49], [4.62, 7.99, 18.49], [2.31, 4.0, 18.49], [0.0, 7.99, 18.49], [6.92, 4.0, 21.32], [4.62, 7.99, 21.32], [2.31, 4.0, 21.32], [0.0, 7.99, 21.32], [0.0, 5.33, 22.26], [2.31, 1.33, 22.26], [4.62, 5.33, 22.26], [6.92, 1.33, 22.26], [9.19, 5.37, 25.1], [2.3, 1.33, 25.05], [4.6, 5.37, 25.08], [6.93, 1.34, 25.07], [2.29, 6.67, 26.08], [4.61, 2.69, 25.94], [6.87, 6.68, 26.16], [0.01, 2.69, 26.0], [2.65, 6.85, 28.85], [4.61, 2.68, 28.81], [6.6, 6.8, 29.05], [0.02, 2.28, 28.79], [7.14, 4.06, 28.94], [9.24, 7.81, 29.23], [2.12, 4.13, 29.2], [9.19, 0.01, 7.33], [0.0, 15.98, 10.27], [2.33, 11.99, 9.87], [4.62, 15.96, 9.87], [6.9, 11.99, 9.87], [7.04, 9.38, 10.93], [4.61, 13.31, 10.92], [2.2, 9.38, 10.93], [0.0, 13.18, 10.93], [6.92, 9.33, 13.78], [4.62, 13.32, 13.78], [2.31, 9.33, 13.78], [0.0, 13.32, 13.78], [0.0, 10.66, 14.72], [6.92, 14.66, 14.72], [4.62, 10.66, 14.72], [2.31, 14.66, 14.72], [0.0, 10.66, 17.55], [6.92, 14.66, 17.55], [4.62, 10.66, 17.55], [2.31, 14.66, 17.55], [2.31, 11.99, 18.49], [0.0, 15.99, 18.49], [6.92, 11.99, 18.49], [4.62, 15.99, 18.49], [2.31, 11.99, 21.32], [0.0, 15.99, 21.32], [6.92, 11.99, 21.32], [4.62, 15.99, 21.32], [4.62, 13.32, 22.26], [6.92, 9.33, 22.26], [0.0, 13.32, 22.26], [2.31, 9.33, 22.26], [4.64, 13.31, 25.13], [6.88, 9.31, 25.1], [9.21, 13.35, 25.08], [2.33, 9.33, 25.09], [6.93, 14.69, 26.12], [9.21, 10.66, 25.94], [2.31, 14.65, 26.03], [4.61, 10.65, 26.17], [7.2, 14.89, 29.03], [9.18, 10.66, 28.78], [1.9, 14.89, 28.81], [4.58, 10.38, 29.06], [2.38, 12.13, 29.25], [4.53, 15.8, 28.94], [6.75, 12.13, 29.0], [5.39, 6.53, 48.57], [5.39, 4.3, 48.56], [6.04, 5.41, 48.61], [7.33, 5.41, 48.64], [3.15, 5.42, 47.64], [7.46, 2.75, 47.82], [2.79, 2.75, 46.81], [1.49, 2.75, 46.85], [0.86, 1.63, 46.9], [0.86, 3.87, 46.9], [6.72, 6.54, 45.63], [6.72, 4.3, 45.63], [6.09, 5.42, 45.63], [4.79, 5.42, 45.59], [9.18, 5.42, 44.77], [4.57, 2.75, 44.66], [0.17, 2.76, 43.74], [1.46, 2.74, 43.7], [2.12, 1.63, 43.71], [2.09, 3.86, 43.7], [6.15, 5.42, 42.65], [5.49, 6.53, 42.64], [5.51, 4.3, 42.65], [7.44, 5.4, 42.62], [3.04, 5.41, 41.66], [7.66, 2.75, 41.64], [2.82, 2.73, 40.67], [1.53, 2.75, 40.64], [0.9, 1.63, 40.66], [0.87, 3.87, 40.65], [6.71, 6.52, 39.6], [6.74, 4.29, 39.59], [6.08, 5.41, 39.6], [4.79, 5.42, 39.57], [9.19, 5.42, 38.61], [4.57, 2.75, 38.58], [0.17, 2.76, 37.63], [1.46, 2.74, 37.59], [2.12, 1.63, 37.6], [2.09, 3.86, 37.59], [5.49, 6.53, 36.54], [5.51, 4.3, 36.54], [6.15, 5.42, 36.55], [7.44, 5.43, 36.5], [3.05, 5.43, 35.56], [7.65, 2.75, 35.51], [2.82, 2.76, 34.61], [1.52, 2.75, 34.64], [0.88, 1.64, 34.7], [0.89, 3.88, 34.66], [6.06, 5.42, 33.4], [6.71, 6.54, 33.41], [6.69, 4.3, 33.39], [4.77, 5.43, 33.35], [9.21, 5.42, 32.59], [4.49, 2.75, 32.53], [0.18, 2.78, 32.0], [1.44, 2.74, 31.78], [2.11, 1.66, 31.84], [2.07, 3.87, 31.49], [5.39, 1.2, 48.57], [5.39, 14.96, 48.56], [6.04, 0.08, 48.61], [7.33, 0.08, 48.64], [3.15, 0.09, 47.64], [7.46, 13.41, 47.82], [2.79, 13.41, 46.81], [1.49, 13.41, 46.85], [0.86, 12.29, 46.9], [0.86, 14.53, 46.9], [6.72, 1.21, 45.63], [6.72, 14.96, 45.63], [6.09, 0.09, 45.63], [4.79, 0.09, 45.59], [9.18, 0.09, 44.77], [4.57, 13.41, 44.66], [0.17, 13.42, 43.74], [1.46, 13.4, 43.7], [2.12, 12.29, 43.71], [2.09, 14.52, 43.7], [6.15, 0.09, 42.65], [5.49, 1.2, 42.64], [5.51, 14.96, 42.65], [7.44, 0.07, 42.62], [3.04, 0.08, 41.66], [7.66, 13.41, 41.64], [2.82, 13.39, 40.67], [1.53, 13.41, 40.64], [0.9, 12.29, 40.66], [0.87, 14.53, 40.65], [6.71, 1.19, 39.6], [6.74, 14.95, 39.59], [6.08, 0.08, 39.6], [4.79, 0.09, 39.57], [9.19, 0.09, 38.61], [4.57, 13.41, 38.58], [0.17, 13.42, 37.63], [1.46, 13.4, 37.59], [2.12, 12.29, 37.6], [2.09, 14.52, 37.59], [5.49, 1.2, 36.54], [5.51, 14.96, 36.54], [6.15, 0.09, 36.55], [7.44, 0.1, 36.5], [3.03, 0.08, 35.55], [7.67, 13.41, 35.51], [2.84, 13.39, 34.64], [1.54, 13.4, 34.63], [0.91, 12.27, 34.61], [0.89, 14.5, 34.69], [6.06, 0.08, 33.4], [6.7, 1.2, 33.39], [6.71, 14.96, 33.42], [4.77, 0.07, 33.35], [-0.01, 0.08, 32.48], [4.53, 13.4, 32.53], [0.21, 13.38, 31.83], [1.48, 13.43, 31.79], [2.16, 12.32, 31.52], [2.14, 14.49, 32.02], [5.39, 11.86, 48.57], [5.39, 9.63, 48.56], [6.04, 10.74, 48.61], [7.33, 10.74, 48.64], [3.15, 10.75, 47.64], [7.46, 8.08, 47.82], [2.79, 8.08, 46.81], [1.49, 8.08, 46.85], [0.86, 6.96, 46.9], [0.86, 9.2, 46.9], [6.72, 11.86, 45.63], [6.72, 9.63, 45.63], [6.09, 10.75, 45.63], [4.79, 10.75, 45.59], [9.18, 10.75, 44.77], [4.57, 8.08, 44.66], [0.17, 8.09, 43.74], [1.46, 8.07, 43.7], [2.12, 6.96, 43.71], [2.09, 9.19, 43.7], [6.15, 10.75, 42.65], [5.49, 11.86, 42.64], [5.51, 9.63, 42.65], [7.44, 10.73, 42.62], [3.04, 10.74, 41.66], [7.66, 8.08, 41.64], [2.82, 8.06, 40.67], [1.53, 8.08, 40.64], [0.9, 6.96, 40.66], [0.87, 9.2, 40.65], [6.71, 11.85, 39.6], [6.74, 9.62, 39.59], [6.08, 10.73, 39.6], [4.79, 10.75, 39.57], [9.19, 10.74, 38.61], [4.57, 8.08, 38.58], [0.17, 8.09, 37.63], [1.46, 8.07, 37.59], [2.12, 6.96, 37.6], [2.09, 9.19, 37.59], [5.49, 11.86, 36.54], [5.51, 9.63, 36.54], [6.15, 10.75, 36.55], [7.44, 10.76, 36.5], [3.05, 10.72, 35.56], [7.64, 8.09, 35.52], [2.81, 8.08, 34.66], [1.52, 8.08, 34.64], [0.87, 6.96, 34.69], [0.87, 9.19, 34.61], [6.09, 10.73, 33.39], [6.73, 11.85, 33.37], [6.73, 9.62, 33.37], [4.8, 10.73, 33.39], [0.02, 10.74, 32.51], [4.53, 8.08, 32.37], [0.22, 8.03, 31.52], [1.52, 8.06, 31.79], [2.11, 6.96, 32.03], [2.12, 9.18, 31.81]], "largest_force_eV_per_A": 0.025}, "notes_on_the_results": {"warnings": ["The slab of InSb carries a field, by which its levels are put 0.26 eV lower at the interface than in its middle. The values are less sure for that.", "Alone, the slab of InSb has states deep in its gap, as a face that isn't fully reconstructed does. Its bare levels, the dipole and the work may therefore be far from a real surface's, and so may the line-up where the crystals hardly bond.", "Spin–orbit coupling may close or invert InSb's gap, so its edges may be out by a few tenths of an eV.", "The joined cell has next to no gap in r²SCAN, so the offsets depend on how the states there are filled.", "The comparison with measurements had no search of the whole zone, and took every spin–orbit shift from r²SCAN, so it doesn't test how the edges of InSb are found here."], "why_null": "Values of bare_ionisation_energy_eV and bare_electron_affinity_eV that aren't known to be sound are left out."}, "run_times": ["structure search with the learned potential PET-MAD and D3 (276 atoms): 1,045 s on 16 vCPUs (AMD EPYC).", "r²SCAN+rVV10 potentials and edges of a bulk crystal in our DFT code, 2 runs (2 to 20 atoms): 5 to 6 s each on 16 vCPUs (AMD EPYC).", "HSE06 band edges of a bulk crystal in our DFT code, 2 runs (2 to 20 atoms): 6 to 8 s each on 16 vCPUs (AMD EPYC).", "r²SCAN+rVV10 relaxation of a slab in our DFT code, 6 runs (96 to 276 atoms): 134 to 3,690 s each on 16 vCPUs (AMD EPYC, Intel Xeon).", "r²SCAN+rVV10 single point of a slab in our DFT code, 5 runs (96 to 276 atoms): 69 to 1,226 s each on 16 vCPUs (AMD EPYC, Intel Xeon).", "HSE06 band edges of InSb, at listed points and over the zone, in our DFT code (2 atoms): 8 s on 16 vCPUs (AMD EPYC).", "HSE06 band edges of InSb over the zone, without and with spin–orbit coupling, each started from r²SCAN, in our DFT code (2 atoms): 74 s on 16 vCPUs (Intel Xeon).", "HSE06 band edges of BaCO₃, at listed points and over the zone, in our DFT code (20 atoms): 14 s on 16 vCPUs (AMD EPYC)."]}